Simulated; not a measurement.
{"series": "Adsorption of water and the alcohols, ROH, on graphite(0001)", "what_changes": "the group R", "about": "These values are gathered from the members' own records, and the series may have further members that aren't given here. A pair of members is compared in the methods that have both. The methods disagree on it if two put it in opposite orders, each by more than any stated margin, and it's otherwise too close to tell if one is within that margin. Signs are counted likewise. A percentage is null where the mean size is within the margin. Agreement between methods doesn't show that they're right.", "quantities": [{"quantity": "adsorption energy, in eV", "methods_and_checks": ["Plane-wave PAW DFT, with one adsorbate in a periodic slab's cell. A learned potential proposed the poses, r²SCAN+rVV10 relaxed the best, and the other functionals took its lowest structure, which they relaxed again on metals and left as it was elsewhere, so another form may be lower in them. Each value is for the lowest structure found in which the adsorbate stays whole, counted from the clean slab and the free adsorbate, and is negative for binding. A member that reacted in every start, or in effect in its lowest structure, is missing. Reactions weren't searched for and no barrier was calculated, so a member with no remark on a lower product may be only metastable too. Members can also differ in their cell, as each one's coverage shows, and unlike surfaces in their slab's thickness and in how fully they're ended."], "members": [{"member": "H2O", "note": "0.8 per nm²; no bond to the surface", "r²SCAN+rVV10": -0.14, "rev-vdW-DF2": -0.12, "RPBE-D3": -0.13}, {"member": "MeOH", "note": "0.8 per nm²; no bond to the surface", "r²SCAN+rVV10": -0.24, "rev-vdW-DF2": -0.21, "RPBE-D3": -0.24}, {"member": "EtOH", "note": "0.8 per nm²; no bond to the surface", "r²SCAN+rVV10": -0.32, "rev-vdW-DF2": -0.28, "RPBE-D3": -0.32}], "agreement": {"margin": 0.05, "all methods": {"on_each_member's_sign": {"agree": 3, "disagree": 0}, "on_each_pair's_order": {"agree": 3, "disagree": 0}}, "rev-vdW-DF2 against r²SCAN+rVV10": {"on_each_member's_sign": {"agree": 3, "disagree": 0}, "on_each_pair's_order": {"agree": 3, "disagree": 0}, "mean_difference": 0.03, "mean_absolute_difference_as_percent_of_the_mean_size": 12.9, "mean_absolute_difference_in_changes_between_members_as_percent_of_their_mean_size": 11.1}, "RPBE-D3 against r²SCAN+rVV10": {"on_each_member's_sign": {"agree": 3, "disagree": 0}, "on_each_pair's_order": {"agree": 3, "disagree": 0}, "mean_difference": 0.00333, "mean_absolute_difference_as_percent_of_the_mean_size": 1.4, "mean_absolute_difference_in_changes_between_members_as_percent_of_their_mean_size": 5.6}}}]}